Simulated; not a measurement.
{"formula": "EuYPb6", "space_group": "P4/mmm", "property": "orbital make-up of the electronic states", "method": {"name": "r²SCAN, with Löwdin's projections of the states", "program": "our DFT code", "known_error": "In our tests on 61 crystals, our DFT code and VASP agreed within 0.05 eV on a centre and 1 point on a share nine times in ten, but another choice of orbitals often changes a share by 10 to 60% of itself, and typically moves a centre by 0.1 eV, or by 0.3 for an early metal's d and 0.7 for a metal's p."}, "notes": ["Our DFT code projects the states on free atoms' orbitals, made orthogonal by Löwdin's method, and our own script averages over energy, so counts and shares are approximate.", "A shell's centre is the mean energy of the middle 80% of its filled states, over all its element's atoms, and its marks are the means around their 10% and 90% points. Its count includes its share of the bonds, so a formally empty shell has one too.", "Energies are from the Fermi level, and states are counted down to −12 eV, or −17 for Eu 5d, Y 4d, Pb 6s and Pb 6p. A shell may have gaps between its marks, so its centre is a mean and needn't be a level. Weight in a distant band can pull a mark far out, and the centre too.", "Densities of states are of both spins, and are converged to about 5%, except beside narrow peaks and in dips. Those at the Fermi level are averaged over about 0.1 eV, so beside a steep edge they take in its tail.", "The rest of the states lies in shells that aren't named, such as most elements' outer s, or in no orbital, as between the atoms. Most metals' empty p shells aren't projected on, so their neighbours' counts and shares take in part of that weight.", "The d shells of Eu and Y are wide enough to take in part of the neighbours' states, so their weight in the filled states and at the Fermi level can be too high.", "These states are calculated without spin–orbit coupling, which would split Eu 4f and Pb 6p.", "The remaining notes are on the crystal's structure and ground state.", "r²SCAN puts Eu's filled 4f levels too high, which narrows the gap of a compound of divalent Eu or closes it, and its volume can be 5% too small.", "r²SCAN can choose the wrong magnetic order in a metal."], "caution": "The crystal's structure or ground state is in some doubt; see the notes after the results.", "values": {"filled_shells": {"Eu 5d": {"electrons_per_atom": 1.7, "centre_eV": -3.47, "lower_mark_eV": -9.2, "upper_mark_eV": -0.6}, "Eu 4f": {"electrons_per_atom": 6.9, "centre_eV": -0.64, "lower_mark_eV": -0.8, "upper_mark_eV": -0.5}, "Y 4d": {"electrons_per_atom": 2.0, "centre_eV": -2.39, "lower_mark_eV": -8.3, "upper_mark_eV": -0.4}, "Pb 6s": {"electrons_per_atom": 1.7, "centre_eV": -8.58, "lower_mark_eV": -10.7, "upper_mark_eV": -4.2}, "Pb 6p": {"electrons_per_atom": 2.4, "centre_eV": -2.62, "lower_mark_eV": -7.4, "upper_mark_eV": -0.8}}, "states_at_the_fermi_level_per_eV_per_atom": 0.65, "mean_states_per_eV_per_atom_in_ranges_from_the_fermi_level": {"−1.5 to 0 eV": 1.03, "−0.3 to 0 eV": 0.45, "0 to 0.3 eV": 0.68, "0 to 1.5 eV": 0.6}, "shares_at_the_fermi_level_percent": {"Pb 6p": 58, "Y 4d": 15, "Eu 5d": 9, "Pb 6s": 9, "Eu 4f": 7, "the rest": 4}, "states_at_the_fermi_level_per_eV_per_atom_of_its_element": {"Eu 5d": 0.45, "Eu 4f": 0.34, "Y 4d": 0.76, "Pb 6s": 0.074, "Pb 6p": 0.5}}, "structure": {"cell": {"a": 4.884, "c": 9.826}, "sites": [["Eu", "1a", 0, 0, 0], ["Y", "1b", 0, 0, 0.5], ["Pb", "1c", 0.5, 0.5, 0], ["Pb", "1d", 0.5, 0.5, 0.5], ["Pb", "4i", 0, 0.5, 0.2541]], "relaxed_in": "r²SCAN", "starting_structure": "a guess, made by putting other elements into another crystal's structure, and relaxing or resizing it with learned potentials"}, "ground_state": {"method": "r²SCAN", "program": "our DFT code", "energy_above_hull_meV_per_atom": 4, "magnetic_order": "antiferromagnetic"}, "notes_on_the_results": {"notes": ["Within 1.5 eV of the Fermi level the density of states, per eV and atom and averaged over about 0.1 eV, is highest (3.87) at −0.65 eV. It stays above half of that from −0.78 to −0.53 eV. Within 1.5 eV of the Fermi level it is lowest (0.28) at −0.30 eV.", "The remaining notes are on the crystal's structure and ground state.", "Spin–orbit coupling takes the ground state's density of states at the Fermi level from 0.65 to 0.95 per eV per atom. So large a change may come from a sharp peak, and is then unreliable."]}, "run_times": {"this_property": ["Our DFT code, r²SCAN single point with density of states (16 atoms, 112 k-points, 686-point k-mesh for the density of states, spin-polarised): 2.0 min on 16 vCPUs (Intel Xeon)."]}}